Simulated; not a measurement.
{"series": "Rh in place of Ir at the dislocations of Ir", "what_changes": "the dislocation", "about": "These values are gathered from the members' own records, and the series may have further members that aren't given here. A pair of members is compared in the methods that have both. The methods disagree on it if two put it in opposite orders, each by more than any stated margin, and it's otherwise too close to tell if one is within that margin. Signs are counted likewise. A percentage is null where the mean size is within the margin. Agreement between methods doesn't show that they're right.", "quantities": [{"quantity": "the binding energy at the best place found, in eV (positive for attraction)", "methods_and_checks": ["Plane-wave PAW DFT, on periodic arrays of dislocations 1 to 4 nm apart. PBEsol relaxed the structures, or RPBE those of Fe, Co and Ni, and the other methods are single points. This kind of calculation narrowly missed its check against measurements. r²SCAN gave 9 of 13 bindings within a factor of 1.5 (median error 18%), while H in Al, N in Fe, O in Ta and Ag in Al were 36 to 70% too weak. Differences between like cases had 13 of 16 signs right, but a median error of 53%, where 50% was allowed. That covers only the hosts Al, Fe, Ni, Cu, Ag, Ta and W."], "members": [{"member": "1/2⟨110⟩ 60° dislocation", "PBEsol": 0.1, "r²SCAN": 0.1, "RPBE": 0.09}, {"member": "1/2⟨110⟩ edge dislocation", "PBEsol": 0.11, "r²SCAN": 0.11, "RPBE": 0.09}], "agreement": {"margin": 0.03, "all methods": {"on_each_member's_sign": {"agree": 2, "disagree": 0}, "on_each_pair's_order": {"agree": 0, "disagree": 0, "too_close_to_tell": 1}}, "r²SCAN against PBEsol": {"on_each_member's_sign": {"agree": 2, "disagree": 0}, "on_each_pair's_order": {"agree": 0, "disagree": 0, "too_close_to_tell": 1}, "mean_difference": 0.0, "mean_absolute_difference_as_percent_of_the_mean_size": 0.0, "mean_absolute_difference_in_changes_between_members_as_percent_of_their_mean_size": null}, "RPBE against PBEsol": {"on_each_member's_sign": {"agree": 2, "disagree": 0}, "on_each_pair's_order": {"agree": 0, "disagree": 0, "too_close_to_tell": 1}, "mean_difference": -0.015, "mean_absolute_difference_as_percent_of_the_mean_size": 14.3, "mean_absolute_difference_in_changes_between_members_as_percent_of_their_mean_size": null}}}]}